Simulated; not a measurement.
{"formula": "La4Pd12Ga", "space_group": "Im-3m", "property": "plasma frequency and Fermi velocity", "method": {"name": "r²SCAN", "program": "The DFT code and BoltzTraP2 26.3.1", "known_error": "In our tests on 28 metals, its plasma frequencies missed the measured ones by 13% in the median and were mostly too high, most of all in the magnets Fe and FeSn, at 1.7 and 2.6 times the measured."}, "notes": ["BoltzTraP2 interpolated the bands from 444 irreducible k-points. The sums over the Fermi surface are at 300 K, without spin–orbit coupling. The plasma frequency is Drude's, unscreened. All electrons are taken to have one mean free path λ, which isn't calculated. Correlations that make electrons heavier are left out."], "values": {"plasma_frequency_eV": 3.21, "rms_fermi_velocity_1e5_m_per_s": 5.4, "resistivity_times_mean_free_path_1e-16_ohm_m2": 31.6}, "structure": {"cell": {"a": 8.6}, "sites": [["La", "8c", 0.25, 0.25, 0.25], ["Pd", "12d", 0.25, 0, 0.5], ["Pd", "12e", 0.2887, 0, 0], ["Ga", "2a", 0, 0, 0]], "relaxed_in": "r²SCAN", "starting_structure": "a guess, made by putting other elements into another crystal's structure, and relaxing or resizing it with learned potentials"}, "ground_state": {"method": "r²SCAN", "program": "dft", "energy_above_hull_meV_per_atom": 0, "magnetic_order": "none"}, "notes_on_the_results": {"notes": ["On their own k-mesh, these sums have 0.25 states per eV and atom at the Fermi level."]}, "run_times": {"this_property": ["r²SCAN single point with band energies (17 atoms, 6×6×6 k-mesh, bands at 20 k-points): 27 s on 4 vCPUs (AMD EPYC).", "r²SCAN single point with band energies, 8 runs (17 atoms, 6×6×6 k-mesh): from 8 s (bands at 35 k-points) to 53 s (bands at 444 k-points) on 16 vCPUs (AMD EPYC), summing to 3.8 min.", "BoltzTraP2, band interpolation and Boltzmann transport, 5 runs (17 atoms): from 4 s (6 bands, 20 irreducible k-points) to 10 s (7 bands, 444 irreducible k-points) on 4 vCPUs (AMD EPYC), summing to 36 s.", "Together these used 65 vCPU-minutes."]}}